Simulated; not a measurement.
{"property": "wetting of a surface by a metal: the energies of its first pseudomorphic layers", "metal": "Rh", "substrate": "Zn(0001)", "series": ["Whole layers on Zn(0001), by the metal", "Whole layers of Rh, by the substrate"], "slab": "The slab was cut from the bulk crystal, and its lowest 2 atoms are held. Its cell has 8 atoms.", "method": "Plane-wave PAW DFT, with a dipole correction, a 18×18 k-mesh and 0.15 eV of Gaussian smearing, from which the energies are extrapolated to none. r²SCAN+rVV10 (cutoff 450 eV) chose the structures. PBEsol (420 eV), rev-vdW-DF2 (420 eV) and RPBE (420 eV) relaxed those again wherever they give a value, with no wider search. Each of these has its own lattice constant, with r²SCAN+rVV10's c/a. In the DFT code each final energy had a search for lower electronic states with collinear spins, which doesn't try every magnetic order. There is no spin–orbit, zero-point or thermal term, and no vibrations were calculated. The free atom is in each method's lowest state, which needn't be the real atom's.", "search": "Each layer has one atom in the face's smallest cell. It was relaxed from each deep hollow of the best stack so far. Each method then relaxed the best again from a shifted start with no symmetry, while the other places may be saddles. The buried layer began as the first, with its atom and the substrate's top one swapped. The face's smallest cell allows nothing with a longer period, such as a slightly denser or looser layer, a dislocation, a ripple, or an alloy or antiferromagnetic order within a layer, any of which could lie lower. The clean face is unreconstructed too, which favours wetting where the real one reconstructs.", "definitions": "A layer's energy is the best stack's with it less the best without it, for each atom, over the unstrained bulk metal. If the first is negative, a whole layer is lower than large islands on this bare surface, so the metal wets it in equilibrium. If it's positive, this pseudomorphic layer alone doesn't wet.", "known_errors": "This method missed our own mark against measurements. In r²SCAN+rVV10 the first layer's sign gave the observed growth in 29 of 35 pairs, and wrongly said 'wets' in 1 and 'does not wet' in 5, while guessing that metals alone are wetted gets 29. Most of the latter misses are cobalt's. Real growth needn't be in equilibrium, and no nitride or carbide was among those pairs. On twelve of their own faces, metals' layers, which should be zero, were within 0.04 eV of it (about 1% of their cohesive energies). The smallest cell can hold a layer that isn't stable. Growing a stack layer by layer can miss a lower one. ", "layers'_energies_over_the_bulk_metal_eV": {"layer 1": {"r²SCAN+rVV10": 0.48, "PBEsol": 0.48, "rev-vdW-DF2": 0.49, "RPBE": 0.37}, "layer 2": {"r²SCAN+rVV10": 0.25, "PBEsol": 0.22, "rev-vdW-DF2": 0.2, "RPBE": 0.19}, "layer 3": {"r²SCAN+rVV10": 0.02, "PBEsol": 0.01, "rev-vdW-DF2": -0.01, "RPBE": -0.04}}, "agreement_on_the_sign": {"layer 1": "all 4 methods agree", "layer 2": "all 4 methods agree", "layer 3": "too close to tell, as a value is within 0.04 eV of zero"}, "first_layer's_change_of_the_surface_energy_J_per_m2": {"r²SCAN+rVV10": 1.32, "PBEsol": 1.31, "rev-vdW-DF2": 1.32, "RPBE": 0.96}, "first_layer's_binding_against_free_atoms_eV": {"r²SCAN+rVV10": 5.31, "PBEsol": 6.2, "rev-vdW-DF2": 5.62, "RPBE": 4.62}, "first_layer_buried_under_the_substrate's_top_layer_over_lying_on_it_eV": {"r²SCAN+rVV10": -0.75, "PBEsol": -0.73, "rev-vdW-DF2": -0.73, "RPBE": -0.66}, "free_atom's_unpaired_electrons": {"r²SCAN+rVV10": 3.0, "PBEsol": 3.0, "rev-vdW-DF2": 3.0, "RPBE": 3.0}, "bulk_metal_cohesive_energy_eV": {"r²SCAN+rVV10": 5.79, "PBEsol": 6.68, "rev-vdW-DF2": 6.11, "RPBE": 4.99}, "in_r²SCAN+rVV10": {"surface_cell_ang": [[2.594, 0.0], [1.297, 2.247]], "bulk_metal": "fcc, with a = 3.788 Å", "principal_strains_of_the_layers_percent": {"against its own fcc (111)": [-3.1, -3.1]}, "clean_slab": {"work_function_eV": 4.31}, "with 1 layer": {"neighbours_beneath_from_the_first_layer_up": ["3 Zn at 2.56 Å"], "top_layer's_other_places_over_this_one_eV": {"3 Zn at 2.56 Å, and straight above Zn at a depth of 4.39 Å": 0.02}, "bader_charges_from_the_first_layer_up_e": [-0.22], "Hirshfeld_moments_from_the_first_layer_up_muB": [0.0], "top_layer's_d_band_centre_within_-10_to_8_eV_of_the_Fermi_level_eV": -1.85, "work_function_eV": 5.28, "atoms_ang": ["Zn 0.000 0.000 2.000", "Zn 2.594 1.498 4.440", "Zn 0.000 0.001 6.825", "Zn 2.594 1.498 9.251", "Zn 0.000 0.000 11.741", "Zn 2.594 1.497 14.212", "Zn 0.000 0.000 16.603", "Zn 2.594 1.498 18.912", "Rh 5.189 2.995 20.994"]}, "with 2 layers": {"neighbours_beneath_from_the_first_layer_up": ["3 Zn at 2.64 Å", "3 Rh at 2.67 Å, and straight above Zn at a depth of 6.73 Å"], "top_layer's_other_places_over_this_one_eV": {"3 Rh at 2.68 Å, and straight above Zn at a depth of 4.39 Å": 0.02}, "bader_charges_from_the_first_layer_up_e": [-0.12, -0.02], "Hirshfeld_moments_from_the_first_layer_up_muB": [0.12, 0.34], "top_layer's_d_band_centre_within_-10_to_8_eV_of_the_Fermi_level_eV": -2.05, "work_function_eV": 5.48, "atoms_ang": ["Zn 0.000 0.000 2.000", "Zn 2.594 1.498 4.440", "Zn 0.000 0.001 6.829", "Zn 2.594 1.500 9.261", "Zn 0.000 0.003 11.748", "Zn 2.594 1.502 14.224", "Zn 0.000 0.005 16.633", "Zn 2.594 1.503 18.980", "Rh 5.189 3.001 21.157", "Rh 7.783 4.499 23.362"]}, "with 3 layers": {"neighbours_beneath_from_the_first_layer_up": ["3 Zn at 2.62 Å", "3 Rh at 2.68 Å, and straight above Zn at a depth of 6.74 Å", "3 Rh at 2.66 Å, and straight above Zn at a depth of 6.58 Å"], "top_layer's_other_places_over_this_one_eV": {"3 Rh at 2.67 Å, and straight above Rh at a depth of 4.46 Å": 0.05}, "bader_charges_from_the_first_layer_up_e": [-0.16, 0.05, -0.04], "Hirshfeld_moments_from_the_first_layer_up_muB": [0.03, 0.14, 0.29], "top_layer's_d_band_centre_within_-10_to_8_eV_of_the_Fermi_level_eV": -2.08, "work_function_eV": 5.27, "atoms_ang": ["Zn 0.000 0.000 2.000", "Zn 2.594 1.498 4.440", "Zn 0.000 0.000 6.829", "Zn 2.594 1.498 9.257", "Zn 0.000 0.000 11.739", "Zn 2.594 1.498 14.217", "Zn 0.000 0.001 16.636", "Zn 2.594 1.499 19.002", "Rh 5.189 2.997 21.154", "Rh 7.783 4.495 23.379", "Rh 10.378 5.993 25.577"]}, "with the buried layer": {"top_atoms_ang": ["Zn 2.594 1.498 14.190", "Zn 0.000 0.000 16.509", "Rh 2.594 1.497 18.646", "Zn 3.892 2.246 20.826"]}}, "run_times": ["r²SCAN+rVV10 relaxation of a bulk metal in the DFT code, 2 runs (1 to 2 atoms): 9 to 10 s each on 8 vCPUs (AMD EPYC).", "r²SCAN+rVV10 relaxation of a clean slab (8 atoms): 36 s on 16 vCPUs (AMD EPYC).", "r²SCAN+rVV10 relaxation of whole layers, with the search for lower states, in the DFT code, 8 runs (9 to 11 atoms): 82 to 393 s each on 8 vCPUs (AMD EPYC).", "r²SCAN+rVV10 relaxation of whole layers from a shifted start, with no symmetry, in the DFT code, 4 runs (9 to 11 atoms): 42 to 289 s each on 8 vCPUs (AMD EPYC).", "PBEsol relaxation of a bulk metal in the DFT code, 2 runs (1 to 2 atoms): 8 s each on 8 vCPUs (AMD EPYC).", "PBEsol relaxation of a clean slab (8 atoms): 5 s on 16 vCPUs (AMD EPYC).", "PBEsol relaxation of whole layers, with the search for lower states, in the DFT code, 4 runs (9 to 11 atoms): 38 to 131 s each on 8 vCPUs (AMD EPYC).", "PBEsol relaxation of whole layers from a shifted start, with no symmetry, in the DFT code, 4 runs (9 to 11 atoms): 25 to 74 s each on 8 vCPUs (AMD EPYC).", "rev-vdW-DF2 relaxation of a bulk metal in the DFT code, 2 runs (1 to 2 atoms): 8 to 12 s each on 8 vCPUs (AMD EPYC).", "rev-vdW-DF2 relaxation of a clean slab (8 atoms): 7 s on 16 vCPUs (AMD EPYC).", "rev-vdW-DF2 relaxation of whole layers, with the search for lower states, in the DFT code, 4 runs (9 to 11 atoms): 47 to 90 s each on 8 vCPUs (AMD EPYC).", "rev-vdW-DF2 relaxation of whole layers from a shifted start, with no symmetry, in the DFT code, 4 runs (9 to 11 atoms): 31 to 53 s each on 8 vCPUs (AMD EPYC).", "RPBE relaxation of a bulk metal in the DFT code, 2 runs (1 to 2 atoms): 8 s each on 8 vCPUs (AMD EPYC).", "RPBE relaxation of a clean slab (8 atoms): 8 s on 16 vCPUs (AMD EPYC).", "RPBE relaxation of whole layers, with the search for lower states, in the DFT code, 4 runs (9 to 11 atoms): 53 to 144 s each on 8 vCPUs (AMD EPYC).", "RPBE relaxation of whole layers from a shifted start, with no symmetry, in the DFT code, 4 runs (9 to 11 atoms): 35 to 111 s each on 8 vCPUs (AMD EPYC).", "r²SCAN+rVV10 single point of a clean slab, with the search for lower states, in the DFT code (8 atoms): 42 s on 16 vCPUs (AMD EPYC).", "r²SCAN+rVV10 states of a free atom in the DFT code (1 atoms): 35 s on 8 vCPUs (AMD EPYC).", "PBEsol single point of a clean slab, with the search for lower states, in the DFT code (8 atoms): 35 s on 16 vCPUs (AMD EPYC).", "PBEsol states of a free atom in the DFT code (1 atoms): 15 s on 8 vCPUs (AMD EPYC).", "rev-vdW-DF2 single point of a clean slab, with the search for lower states, in the DFT code (8 atoms): 24 s on 16 vCPUs (AMD EPYC).", "rev-vdW-DF2 states of a free atom in the DFT code (1 atoms): 26 s on 8 vCPUs (AMD EPYC).", "RPBE single point of a clean slab, with the search for lower states, in the DFT code (8 atoms): 24 s on 16 vCPUs (AMD EPYC).", "RPBE states of a free atom in the DFT code (1 atoms): 13 s on 8 vCPUs (AMD EPYC)."]}